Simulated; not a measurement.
{"reaction": "WF6 + Al(CH3)3 → W(CH3)F5 + Al(CH3)2F", "what": "Exchange of ligands in the gas: F on W changes places with CH3 on the Al of Al(CH3)3.", "about": "One reaction of two uncharged molecules in the gas. The first is a precursor for atomic layer or chemical vapour deposition, a fragment of one or the product of its earlier exchanges, and the other a co-reactant, etchant, by-product or radical that it may meet. Such reactions run where doses overlap, and are only analogues of those on a surface. The reaction was listed by rule, so the same pair may react faster in another way, and its molecules may never have been made. Each is taken as a monomer, though some, such as BH3 and many of Al's, dimerise. Formulas show which atoms are joined, and no multiple bonds.", "method": {"program": "PySCF 2.15.1, in Gaussian basis sets with density fitting. Elements beyond Kr have scalar-relativistic core potentials, and lighter ones no relativity.", "search": "The learned potential OrbMol-v2 searched each molecule's shapes, conformers and spins. It sought the path from random guesses with the bonds half made, and by drawing the free molecules together, and followed each saddle down on both sides. Isomers of one complex are taken to interconvert freely.", "structures": "The lowest few forms of each molecule and the lowest path's saddles were relaxed in ωB97X-D3(BJ), in def2-TZVP with def2-SVP on C and H. So were that path's intermediates, and the reactants' complex and the deepest one where the potential binds them by over 34 kJ/mol, in one whole spin. That functional also gave the harmonic vibrations (by finite differences), the dipoles, the Mayer bond orders and the Hirshfeld charges, whose free atoms are spherical, spin-restricted Hartree–Fock ones.", "energies": "Single points on those structures in def2-TZVPD, with no counterpoise correction. ωB97M-V is the main method, and each molecule has the spin that is lowest in it. Open shells are unrestricted, and so is a singlet saddle, pair's complex or molecule with a partly filled d shell, where ωB97X-D3(BJ) finds that lower. Those states were tested for stability only in that functional, from which the others start. The d⁰ molecules of Cr, Ru and Os were tested too, unless a doubt says otherwise, but are taken as open shells only where all four functionals prefer that by 8 kJ/mol or more, since exact exchange favours it. Other singlet molecules are restricted and untested. r²SCAN has no exact exchange, and usually puts barriers too low. Spin–orbit coupling is left out, but for the levels of free O, OH and halogen atoms, which are from separate first-order PBE0 runs in our DFT code.", "CCSD(T)": "On restricted Hartree–Fock orbitals with a frozen core, in def2-TZVPP, plus MP2's change on going to def2-QZVPP. It isn't extrapolated to a complete basis. Transition metals' outer s and p shells, and the d shells of Ga to Br and In to I, are correlated in these valence bases with no counterpoise correction, which overbinds their saddles and complexes (by up to 26 kJ/mol, or 39%, in a few tests in MP2).", "thermal_terms": "Ideal gases at 1 bar, of rigid rotors with unscaled harmonic vibrations, each in one conformer. The entropy of modes under about 100 cm⁻¹ is damped by Grimme's formula. All the methods share these terms.", "rates": "Transition-state theory from the free reactants over each saddle, with Eckart's tunnelling. That is in series with their meeting, as hard spheres 5 Å across, and with the products' parting, by detailed balance with such a meeting (or for a single product, with its falling apart at kT/h). They're forward rates, in the limit of high pressure, with any complex in a steady state. An error of 10 kJ/mol changes one eightfold at 300 °C. The shared entropies' error can be tenfold too, and isn't in the spread."}, "known_errors": ["Against measurements on small molecules, ωB97M-V missed three of our five marks. Its reaction enthalpies are off by 7 kJ/mol on average (8%) in 27 cases with no transition metal, which passed, and by 20 (24%) in 14 with one, which missed. Its 16 rates of abstraction are off threefold on average, which passed. Its 12 other rates are off twentyfold, and their changes between like cases by 106%, which missed. The worst are its only two of transition metals: Ti(NMe2)4 with NH3 is ten million times too slow, for no known reason, and Fe(CO)4 with H2, which changes spin, 20,000 times too fast. Its 20 activation energies are off by 7 kJ/mol (42%), which missed. In that order CCSD(T), which lacks that Ti case, is off by 6%, 16%, elevenfold, eightfold and 21%. Four more cases have no calculated rate. Nearly all the rates are of silanes and germanes, and none is of Mo, W, Ru, Rh or Ir, nor of an exchange between centres, a silylation, an addition to an oxo or a transfer of O.", "In 47 random cases with a rate, most of them small, a separate search from other random starts gave one over ten times higher in 1 (2%), by 300,000 times, and over ten times lower in 2.", "DFT refines only the potential's lowest saddle for a stage, unless that fails. "], "molecules": {"WF6": {"spin": "singlet", "reacting_bonds": ["W–F 1.84 Å, order 1.09"], "charges_e": ["W +0.99"], "dipole_D": 0.0, "symmetry_number": 24}, "Al(CH3)3": {"spin": "singlet", "reacting_bonds": ["Al–C 1.96 Å, order 1.05"], "dipole_D": 0.01, "symmetry_number": 6}, "W(CH3)F5": {"spin": "singlet", "reacting_bonds": ["W–C 2.11 Å, order 1.09"], "charges_e": ["W +0.93"], "dipole_D": 1.99, "symmetry_number": 1}, "Al(CH3)2F": {"spin": "singlet", "reacting_bonds": ["Al–F 1.67 Å, order 1.06"], "charges_e": ["Al +0.65"], "dipole_D": 1.97, "symmetry_number": 2}}, "reaction_enthalpy_at_298_K_kJ_mol": {"ωB97M-V": -29.6, "PW6B95-D3(BJ)": -31.4, "PBE0-D3(BJ)": -26.2, "r²SCAN-D4": -20.0, "CCSD(T)": -37.2, "range": "17.2 kJ/mol, 60% of their mean size", "signs": "agree"}, "of_which_zero_point_kJ_mol": 2.6, "reaction_entropy_at_298_K_J_mol_K": 33.6, "ωB97M-V_reaction_free_energy_at_1_bar_kJ_mol": {"100 °C": -42.1, "200 °C": -45.4, "300 °C": -48.6, "400 °C": -51.9}, "paths": [{"whole_spin": "singlet", "tries": 128, "path": "The lowest found. A lower one may exist.", "stages": [{"saddle_between": "the reactants' complex and the products' complex, by descents on the potential, whose saddle is like this one", "imaginary_mode_cm-1": "130i", "enthalpy_over_the_free_reactants_at_298_K_kJ_mol": {"ωB97M-V": 20.8, "PW6B95-D3(BJ)": 12.3, "PBE0-D3(BJ)": 18.5, "r²SCAN-D4": 7.3, "range": "13.5 kJ/mol, 92% of their mean size", "signs": "agree"}, "of_which_zero_point_kJ_mol": 7.3, "entropy_at_298_K_J_mol_K": -172.2, "parting": ["W–F 1.94 Å, order 0.71", "Al–C 1.99 Å, order 0.92"], "forming": ["W–C 3.22 Å, order 0.20", "Al–F 1.97 Å, order 0.31"], "charge_on_the_first_reactants_atoms_e": 0.18, "structure_Å": "W 0.00 0.00 0.00; F 1.09 -0.26 1.43; F 0.62 1.83 0.16; F -1.37 0.78 0.95; F -0.59 0.56 -1.63; F 0.94 -1.31 -0.87; F -1.14 -1.41 0.25; Al 2.34 2.35 -0.66; C 1.72 3.64 -1.99; H 1.23 4.52 -1.52; H 2.56 4.02 -2.60; H 0.99 3.20 -2.69; C 3.34 2.85 0.95; H 3.37 2.03 1.68; H 2.90 3.73 1.45; H 4.39 3.10 0.70; C 2.84 0.58 -1.41; H 3.14 -0.25 -0.75; H 2.29 0.17 -2.28; H 3.79 0.97 -1.83"}], "lowest_complexes_found": [{"what": "the products' complex", "enthalpy_over_the_free_reactants_at_298_K_kJ_mol": {"ωB97M-V": -144.4, "PW6B95-D3(BJ)": -146.9, "PBE0-D3(BJ)": -129.9, "r²SCAN-D4": -136.1, "range": "17.0 kJ/mol, 12% of their mean size", "signs": "agree"}, "entropy_at_298_K_J_mol_K": -175.2, "parting": ["W–F 2.11 Å, order 0.45", "Al–C 4.28 Å, order 0.00"], "forming": ["W–C 2.12 Å, order 1.09", "Al–F 1.83 Å, order 0.57"], "other_bonds_between_the_two": ["F–Al 1.84 Å, order 0.53"], "charge_on_the_first_reactants_atoms_e": -0.12}]}], "rates": {"°C": [100, 200, 300, 400], "log10_rate_constant_cm3_per_molecule_and_s": {"ωB97M-V": [-18.4, -17.6, -17.0, -16.6], "PW6B95-D3(BJ)": [-17.2, -16.6, -16.3, -16.0], "PBE0-D3(BJ)": [-18.0, -17.3, -16.8, -16.5], "r²SCAN-D4": [-16.5, -16.1, -15.8, -15.6], "range": [1.9, 1.5, 1.2, 1.0]}, "ωB97M-V_log10_chance_per_collision": [-8.8, -8.1, -7.6, -7.2], "ωB97M-V_limited_at_300_°C_by": "a saddle", "ωB97M-V_tunnelling_factor_at_the_highest_saddle": [1.0, 1.0, 1.0, 1.0]}, "run_times": ["search over shapes, conformers and spins, with the learned potential OrbMol-v2, 4 runs (7 to 13 atoms): 19 to 27 s each on 4 vCPUs (AMD EPYC, Intel Xeon).", "ωB97X-D3(BJ) relaxations and vibrations, and single points in four functionals, in PySCF, 2 runs (7 to 10 atoms): 278 to 525 s each on 8 vCPUs (AMD EPYC).", "ωB97X-D3(BJ) relaxations and vibrations, and single points in four functionals, in PySCF, 2 runs (10 to 13 atoms): 127 to 320 s each on 4 vCPUs (AMD EPYC).", "search for a reaction's path, with the learned potential OrbMol-v2, 2 runs (20 atoms): 382 to 499 s each on 16 vCPUs (AMD EPYC, Intel Xeon).", "ωB97X-D3(BJ) saddle search and vibrations, and single points in four functionals, in PySCF (20 atoms): 1,352 s on 16 vCPUs (AMD EPYC).", "ωB97X-D3(BJ) relaxation of a complex, its vibrations, and single points in four functionals, in PySCF (20 atoms): 1,807 s on 16 vCPUs (AMD EPYC).", "CCSD(T) in a triple-zeta basis, and MP2 in that and a quadruple-zeta one, in PySCF, 2 runs (7 to 10 atoms): 630 to 1,614 s each on 16 vCPUs (AMD EPYC).", "CCSD(T) in a triple-zeta basis, and MP2 in that and a quadruple-zeta one, in PySCF, 2 runs (10 to 13 atoms): 176 to 398 s each on 8 vCPUs (AMD EPYC)."]}